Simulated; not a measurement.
{"material": "Fm-3m PbTe(110) on P6₃/m Si₃N₄(10-10)", "family": "junctions of semiconductors and insulators", "design": {"substrate": "Si3N4", "film": "PbTe", "fit": 1}, "method": "One abrupt interface between two stoichiometric slabs in vacuum, at 0 K, with the film strained to the substrate. Indices are on the axes of each space group's standard setting. Each crystal was relaxed beforehand in r²SCAN+rVV10 in VASP. The learned potential PET-MAD ranked its faces and endings, and with D3 chose the arrangement, and but for magnetic metals and some other magnets set the film's thinning and inner displacements and each slab's far face, which DFT holds as they are. r²SCAN+rVV10 in our DFT code (PAW, 480 eV, dipole correction) relaxed up to 6 Å on each side of the interface, and the same atoms of each slab alone, for up to three pairs of endings. The values are those of the pair with the highest work of separation less the cost of its two cuts, which is the potential's less what the bare slabs gain in DFT. Band edges are those of the unstrained bulk crystals in HSE06, plus any spin–orbit shift, lined up by the atoms' potentials in each slab's middle, and followed to the interface along any field there. The spin–orbit shifts of PbTe are HSE06's own, on that build. They're how far the whole zone's edges move, against the mean potential, when the coupling is turned on.", "check_against_measurements": {"summary": "The valence offsets were compared with published measurements on 103 pairs, whatever face was measured, and the conduction offsets on 40, many of them derived from measured gaps. They were 0.91 and 0.93 eV off (root mean square). Half of the valence offsets were within 0.38 eV, but 19 missed by over 1 eV, and the worst by 3.9 eV. Sorted afterwards, those with a face that is said to be made neutral by a partly filled plane, or with a warning of a field, did no better than predicting no change, and those with a gap of over 6 eV were about 1.2 eV off. The work and the dipole are unchecked. About a fifth of the library was added after this comparison: most of its magnets, ordered alloys and semimetals, every crystal of over 24 atoms, and those with Pr, Nd or a noble gas.", "properties": {"valence offset": {"bar": "missed, with a mean error in a change of 0.92 eV, against a bar of 0.35 and 1.76 for predicting no change", "least_change_taken_as_resolved": "0.95 eV"}, "conduction offset": {"bar": "missed, with a mean error in a change of 0.70 eV, against a bar of 0.35 and 1.42 for predicting no change", "least_change_taken_as_resolved": "0.95 eV"}}}, "known_limit": "Our DFT code often warns that a k-mesh, which is shifted off Γ, lacks the crystal's symmetry. For 107 bulk crystals with that warning, the HSE06 gaps were within 0.1 eV of VASP's. Its effect on the slabs is untested.", "warnings": ["Nothing tests how far the two crystals would react in time, or whether this interface could be grown. Other faces, endings or oxygen contents can give very different values."], "caution": "Some of these results are doubtful; see the notes after them.", "substrate": {"formula": "Si3N4", "space_group": "P6_3/m", "lattice_lengths_A": [7.597, 7.597, 2.903], "face": "(10-10)", "cells_in_the_ending": 1, "outer_planes_before_relaxing": "Si, N₃ at 0.6 Å, Si at 1.1 Å, Si at 1.5 Å", "on_the_relaxed_bare_face": "each element's outermost atom lies at a depth of 0.0 Å for N and 0.1 Å for Si", "hse06_gap_eV": 5.78, "r2scan_rvv10_gap_without_spin_orbit_coupling_eV": 4.97, "spin_orbit_coupling_included": false, "bare_ionisation_energy_eV": 7.52, "bare_electron_affinity_eV": 1.73}, "film": {"formula": "PbTe", "space_group": "Fm-3m", "lattice_lengths_A": [6.508, 6.508, 6.508], "face": "(110)", "cells_in_the_ending": 1, "outer_planes_before_relaxing": "PbTe, PbTe at 2.3 Å", "on_the_relaxed_bare_face": "each element's outermost atom lies at a depth of 0.0 Å for Te and 0.2 Å for Pb", "note": "The lattice lengths are the unstrained crystal's, and the bare levels the strained film's.", "hse06_gap_eV": 0.2, "r2scan_rvv10_gap_without_spin_orbit_coupling_eV": 1.03, "spin_orbit_coupling_included": true, "bare_ionisation_energy_eV": 4.71, "bare_electron_affinity_eV": 4.51}, "fit": "3 cells of PbTe(110) on 4 of Si₃N₄(10-10), with [1-1-2] along [1-210], in 88.2 Å² and 228 atoms; the film is strained by +3.0% and −4.7% in the plane and −0.1% along its normal", "values": {"valence_offset_eV": 1.47, "conduction_offset_eV": -4.11, "work_of_separation_J_per_m2": 1.24, "shortest_distance_across_A": 2.27, "interface_dipole_eV": -1.33, "alignment": "straddling (type I), with the lower conduction edge in PbTe and the higher valence edge in PbTe"}, "standard_errors": {}, "definitions": {"valence_offset_eV": "The film's valence edge less the substrate's.", "conduction_offset_eV": "The film's conduction edge less the substrate's.", "work_of_separation_J_per_m2": "The energy to part the interface into two relaxed slabs, with the film still strained.", "shortest_distance_across_A": "The shortest distance between an atom of the substrate and one of the film.", "interface_dipole_eV": "How far joining raises the film's levels against the substrate's, from where a common vacuum level puts them."}, "search": ["the learned potential PET-MAD, with D3's dispersion, relaxed 32 placings, and has a work of separation of 1.30 J/m² for this one", "Si₃N₄ ends, before relaxing and in one cell of its face, in Si, N₃ at 0.6 Å, Si at 1.1 Å, Si at 1.5 Å", "PbTe ends, before relaxing and in one cell of its face, in PbTe, PbTe at 2.3 Å"], "other_endings": [], "bonding": "shortest distance across 2.27 Å (Pb–N, the film's atom first); contacts within 1.17 times their covalent radii and 0.7 Å of both atoms' shortest: Pb–N 4.5 per nm² at 2.27–2.36 Å, Te–Si 3.4 per nm² at 2.53–2.72 Å, Pb–Si 1.1 per nm² at 2.81 Å", "structure": {"cell_A": [[0.0, 7.597, 0.0], [-11.611, 0.0, 0.0], [0.0, 0.0, 56.0]], "symbols": "Si N N N Si Si N N Si Si N N N Si Si N N N Si Si N N Si Si N N N Si Si N N N Si Si N N Si Si N N N Si Si N N N Si Si N N Si Si N N N Si Si N N N Si Si N N Si Si N N N Si Si N N N Si Si N N Si Si N N N Si Si N N N Si Si N N Si Si N N N Si Si N N N Si Si N N Si Si N N N Si Si N N N Si Si N N Si Si N N N Si Si N N N Si Si N N Si Si N N N Si Si N N N Si Si N N Si Si N N N Si Si N N N Si Si N N Si Si N N N Si Pb Te Pb Te Pb Te Pb Te Pb Te Pb Te Pb Te Pb Te Pb Te Pb Te Pb Te Pb Te Pb Te Pb Te Pb Te Pb Te Pb Te Pb Te Pb Te Pb Te Pb Te Pb Te Pb Te Pb Te Pb Te Pb Te Pb Te Pb Te Pb Te Pb Te", "substrate_atoms": 168, "positions_from_the_learned_potential_A": [[-7.98, 7.37, 7.35], [-6.53, 3.79, 7.17], [-6.53, 6.57, 7.29], [-7.98, 1.39, 7.47], [-6.53, 2.33, 7.88], [-6.53, 5.01, 8.25], [-7.98, 5.27, 9.2], [-6.53, 2.35, 9.64], [-7.98, 2.41, 10.58], [-7.98, 5.4, 10.94], [-6.53, 6.23, 11.38], [-7.98, 1.01, 11.6], [-7.98, 3.8, 11.6], [-6.53, 0.22, 12.09], [-7.98, 3.58, 13.32], [-6.53, 7.6, 13.8], [-6.53, 2.78, 13.82], [-7.98, 5.17, 14.02], [-6.53, 6.0, 14.47], [-6.53, 1.38, 14.85], [-7.98, 1.41, 15.8], [-6.53, 6.19, 16.2], [-7.98, 6.22, 17.15], [-7.98, 1.59, 17.52], [-6.53, 2.43, 17.97], [-7.98, 4.82, 18.17], [-7.98, 0.0, 18.19], [-6.53, 4.01, 18.67], [-7.98, 7.38, 19.9], [-6.53, 3.82, 20.37], [-6.53, 6.58, 20.41], [-7.99, 1.38, 20.57], [-6.54, 2.21, 21.01], [-6.53, 5.18, 21.44], [-7.98, 5.24, 22.4], [-6.56, 2.42, 22.71], [-7.97, 2.4, 23.71], [-7.97, 5.23, 24.15], [-6.53, 6.06, 24.65], [-7.92, 0.88, 24.64], [-8.0, 3.68, 24.78], [-6.43, 0.12, 25.0], [-5.08, 7.37, 7.35], [-3.63, 3.79, 7.17], [-3.63, 6.57, 7.29], [-5.08, 1.39, 7.47], [-3.63, 2.33, 7.88], [-3.63, 5.01, 8.25], [-5.08, 5.27, 9.2], [-3.63, 2.35, 9.64], [-5.08, 2.41, 10.58], [-5.08, 5.4, 10.94], [-3.63, 6.23, 11.38], [-5.08, 1.01, 11.6], [-5.08, 3.8, 11.6], [-3.63, 0.22, 12.09], [-5.08, 3.58, 13.32], [-3.63, 7.6, 13.8], [-3.63, 2.78, 13.82], [-5.08, 5.17, 14.02], [-3.63, 6.0, 14.47], [-3.63, 1.38, 14.85], [-5.08, 1.41, 15.8], [-3.63, 6.19, 16.2], [-5.08, 6.22, 17.15], [-5.08, 1.59, 17.52], [-3.63, 2.43, 17.97], [-5.08, 4.82, 18.17], [-5.08, 0.0, 18.19], [-3.63, 4.01, 18.67], [-5.08, 7.38, 19.9], [-3.63, 3.81, 20.37], [-3.63, 6.58, 20.42], [-5.08, 1.38, 20.57], [-3.62, 2.21, 21.0], [-3.63, 5.18, 21.44], [-5.08, 5.21, 22.39], [-3.59, 2.39, 22.7], [-5.08, 2.39, 23.59], [-5.1, 5.18, 24.13], [-3.63, 6.01, 24.67], [-5.06, 0.8, 24.24], [-5.1, 3.62, 24.73], [-3.71, 0.08, 25.0], [-2.18, 7.37, 7.35], [-0.72, 3.79, 7.17], [-0.73, 6.57, 7.29], [-2.18, 1.39, 7.47], [-0.73, 2.33, 7.88], [-0.73, 5.01, 8.25], [-2.18, 5.27, 9.2], [-0.73, 2.35, 9.64], [-2.18, 2.41, 10.58], [-2.18, 5.4, 10.94], [-0.73, 6.23, 11.38], [-2.18, 1.01, 11.6], [-2.18, 3.8, 11.6], [-0.73, 0.22, 12.09], [-2.18, 3.58, 13.32], [-0.73, 7.6, 13.8], [-0.73, 2.78, 13.82], [-2.18, 5.17, 14.02], [-0.73, 6.0, 14.47], [-0.73, 1.38, 14.85], [-2.18, 1.41, 15.8], [-0.73, 6.19, 16.2], [-2.18, 6.22, 17.15], [-2.18, 1.59, 17.52], [-0.73, 2.43, 17.97], [-2.18, 4.82, 18.17], [-2.18, 0.0, 18.19], [-0.73, 4.01, 18.67], [-2.18, 7.38, 19.9], [-0.72, 3.8, 20.39], [-0.73, 6.58, 20.42], [-2.16, 1.38, 20.57], [-0.72, 2.2, 21.05], [-0.72, 5.18, 21.44], [-2.17, 5.21, 22.4], [-0.72, 2.34, 22.78], [-2.19, 2.4, 23.71], [-2.18, 5.18, 24.15], [-0.73, 6.07, 24.61], [-2.22, 0.87, 24.64], [-2.21, 3.65, 24.82], [-0.74, 0.11, 24.99], [-10.89, 7.37, 7.35], [-9.43, 3.79, 7.17], [-9.44, 6.57, 7.29], [-10.89, 1.39, 7.47], [-9.43, 2.33, 7.88], [-9.43, 5.01, 8.25], [-10.88, 5.27, 9.2], [-9.43, 2.35, 9.64], [-10.88, 2.41, 10.58], [-10.89, 5.4, 10.94], [-9.44, 6.23, 11.38], [-10.89, 1.01, 11.6], [-10.89, 3.8, 11.6], [-9.43, 0.22, 12.09], [-10.89, 3.58, 13.32], [-9.43, 7.6, 13.8], [-9.43, 2.78, 13.82], [-10.89, 5.17, 14.02], [-9.43, 6.0, 14.47], [-9.43, 1.38, 14.85], [-10.89, 1.41, 15.8], [-9.43, 6.19, 16.2], [-10.89, 6.22, 17.15], [-10.89, 1.59, 17.52], [-9.43, 2.43, 17.97], [-10.89, 4.82, 18.17], [-10.89, 0.0, 18.19], [-9.43, 4.01, 18.67], [-10.89, 7.38, 19.9], [-9.43, 3.8, 20.39], [-9.43, 6.58, 20.41], [-10.89, 1.37, 20.59], [-9.43, 2.2, 21.04], [-9.43, 5.18, 21.44], [-10.88, 5.22, 22.4], [-9.43, 2.3, 22.77], [-10.88, 2.4, 23.73], [-10.88, 5.23, 24.14], [-9.43, 6.08, 24.7], [-10.88, 0.88, 24.64], [-10.86, 3.68, 24.8], [-9.39, 0.14, 25.16], [-6.87, 0.7, 48.61], [-4.93, 3.22, 48.83], [-6.86, 4.49, 46.72], [-4.93, 7.03, 46.56], [-6.86, 0.7, 44.17], [-4.93, 3.23, 44.17], [-2.99, 1.96, 41.87], [-4.93, 7.03, 41.87], [-6.86, 0.7, 39.58], [-8.8, 5.76, 39.58], [-6.86, 4.49, 37.28], [-4.93, 7.03, 37.28], [-6.86, 0.7, 34.98], [-4.93, 3.23, 34.98], [-6.86, 4.49, 32.68], [-4.93, 7.03, 32.68], [-6.83, 0.69, 30.55], [-8.76, 5.73, 30.57], [-9.41, 3.73, 26.58], [-4.98, 0.32, 27.26], [-10.74, 3.23, 48.61], [-8.8, 5.75, 48.83], [-10.73, 7.02, 46.72], [-8.8, 1.96, 46.56], [-10.74, 3.23, 44.17], [-8.8, 5.76, 44.17], [-6.86, 4.49, 41.87], [-8.8, 1.96, 41.87], [-10.74, 3.23, 39.58], [-1.06, 0.7, 39.58], [-10.74, 7.03, 37.28], [-8.8, 1.96, 37.28], [-10.74, 3.23, 34.98], [-8.8, 5.76, 34.98], [-10.74, 7.03, 32.68], [-8.8, 1.96, 32.68], [-10.74, 3.4, 30.46], [-1.09, 0.79, 30.49], [-0.5, 7.44, 27.77], [-9.25, 0.53, 27.66], [-3.0, 5.77, 48.61], [-1.06, 0.69, 48.83], [-2.99, 1.96, 46.72], [-1.06, 4.49, 46.56], [-2.99, 5.76, 44.17], [-1.06, 0.7, 44.17], [-10.74, 7.03, 41.87], [-1.06, 4.49, 41.87], [-2.99, 5.76, 39.58], [-4.93, 3.23, 39.58], [-2.99, 1.96, 37.28], [-1.06, 4.49, 37.28], [-2.99, 5.76, 34.98], [-1.06, 0.7, 34.98], [-2.99, 1.96, 32.68], [-1.06, 4.49, 32.68], [-2.93, 5.61, 30.41], [-4.91, 3.25, 30.51], [-3.77, 3.55, 26.57], [-0.91, 4.6, 28.22]], "relaxed_positions_A": [[-7.98, 7.37, 7.35], [-6.53, 3.79, 7.17], [-6.53, 6.57, 7.29], [-7.98, 1.39, 7.47], [-6.53, 2.33, 7.88], [-6.53, 5.01, 8.25], [-7.98, 5.27, 9.2], [-6.53, 2.35, 9.64], [-7.98, 2.41, 10.58], [-7.98, 5.4, 10.94], [-6.53, 6.23, 11.38], [-7.98, 1.01, 11.6], [-7.98, 3.8, 11.6], [-6.53, 0.22, 12.09], [-7.98, 3.58, 13.32], [-6.53, 7.6, 13.8], [-6.53, 2.78, 13.82], [-7.98, 5.17, 14.02], [-6.53, 6.0, 14.47], [-6.53, 1.38, 14.85], [-7.98, 1.41, 15.8], [-6.53, 6.19, 16.2], [-7.98, 6.22, 17.15], [-7.98, 1.59, 17.52], [-6.53, 2.43, 17.97], [-7.98, 4.82, 18.17], [-7.98, 0.0, 18.19], [-6.53, 4.01, 18.67], [-7.98, 7.38, 19.9], [-6.53, 3.82, 20.38], [-6.53, 6.58, 20.42], [-7.99, 1.38, 20.56], [-6.54, 2.22, 21.01], [-6.53, 5.19, 21.44], [-7.99, 5.23, 22.41], [-6.56, 2.41, 22.71], [-7.97, 2.4, 23.72], [-7.98, 5.23, 24.15], [-6.53, 6.06, 24.66], [-7.92, 0.88, 24.65], [-8.01, 3.68, 24.79], [-6.43, 0.11, 25.02], [-5.08, 7.37, 7.35], [-3.63, 3.79, 7.17], [-3.63, 6.57, 7.29], [-5.08, 1.39, 7.47], [-3.63, 2.33, 7.88], [-3.63, 5.01, 8.25], [-5.08, 5.27, 9.2], [-3.63, 2.35, 9.64], [-5.08, 2.41, 10.58], [-5.08, 5.4, 10.94], [-3.63, 6.23, 11.38], [-5.08, 1.01, 11.6], [-5.08, 3.8, 11.6], [-3.63, 0.22, 12.09], [-5.08, 3.58, 13.32], [-3.63, 7.6, 13.8], [-3.63, 2.78, 13.82], [-5.08, 5.17, 14.02], [-3.63, 6.0, 14.47], [-3.63, 1.38, 14.85], [-5.08, 1.41, 15.8], [-3.63, 6.19, 16.2], [-5.08, 6.22, 17.15], [-5.08, 1.59, 17.52], [-3.63, 2.43, 17.97], [-5.08, 4.82, 18.17], [-5.08, 0.0, 18.19], [-3.63, 4.01, 18.67], [-5.08, 7.38, 19.9], [-3.63, 3.82, 20.38], [-3.63, 6.58, 20.42], [-5.08, 1.39, 20.57], [-3.62, 2.21, 21.01], [-3.63, 5.18, 21.45], [-5.08, 5.21, 22.4], [-3.59, 2.39, 22.71], [-5.08, 2.39, 23.6], [-5.1, 5.18, 24.15], [-3.63, 6.01, 24.69], [-5.06, 0.8, 24.26], [-5.1, 3.62, 24.75], [-3.72, 0.08, 25.03], [-2.18, 7.37, 7.35], [-0.72, 3.79, 7.17], [-0.73, 6.57, 7.29], [-2.18, 1.39, 7.47], [-0.73, 2.33, 7.88], [-0.73, 5.01, 8.25], [-2.18, 5.27, 9.2], [-0.73, 2.35, 9.64], [-2.18, 2.41, 10.58], [-2.18, 5.4, 10.94], [-0.73, 6.23, 11.38], [-2.18, 1.01, 11.6], [-2.18, 3.8, 11.6], [-0.73, 0.22, 12.09], [-2.18, 3.58, 13.32], [-0.73, 7.6, 13.8], [-0.73, 2.78, 13.82], [-2.18, 5.17, 14.02], [-0.73, 6.0, 14.47], [-0.73, 1.38, 14.85], [-2.18, 1.41, 15.8], [-0.73, 6.19, 16.2], [-2.18, 6.22, 17.15], [-2.18, 1.59, 17.52], [-0.73, 2.43, 17.97], [-2.18, 4.82, 18.17], [-2.18, 0.0, 18.19], [-0.73, 4.01, 18.67], [-2.18, 7.38, 19.9], [-0.72, 3.81, 20.4], [-0.73, 6.58, 20.42], [-2.17, 1.38, 20.56], [-0.72, 2.2, 21.05], [-0.72, 5.18, 21.45], [-2.17, 5.21, 22.41], [-0.72, 2.33, 22.78], [-2.19, 2.4, 23.72], [-2.18, 5.18, 24.16], [-0.73, 6.07, 24.62], [-2.23, 0.88, 24.66], [-2.21, 3.65, 24.83], [-0.75, 0.11, 24.98], [-10.89, 7.37, 7.35], [-9.43, 3.79, 7.17], [-9.44, 6.57, 7.29], [-10.89, 1.39, 7.47], [-9.43, 2.33, 7.88], [-9.43, 5.01, 8.25], [-10.88, 5.27, 9.2], [-9.43, 2.35, 9.64], [-10.88, 2.41, 10.58], [-10.89, 5.4, 10.94], [-9.44, 6.23, 11.38], [-10.89, 1.01, 11.6], [-10.89, 3.8, 11.6], [-9.43, 0.22, 12.09], [-10.89, 3.58, 13.32], [-9.43, 7.6, 13.8], [-9.43, 2.78, 13.82], [-10.89, 5.17, 14.02], [-9.43, 6.0, 14.47], [-9.43, 1.38, 14.85], [-10.89, 1.41, 15.8], [-9.43, 6.19, 16.2], [-10.89, 6.22, 17.15], [-10.89, 1.59, 17.52], [-9.43, 2.43, 17.97], [-10.89, 4.82, 18.17], [-10.89, 0.0, 18.19], [-9.43, 4.01, 18.67], [-10.89, 7.38, 19.9], [-9.43, 3.8, 20.39], [-9.43, 6.58, 20.41], [-10.89, 1.38, 20.58], [-9.43, 2.2, 21.05], [-9.43, 5.18, 21.44], [-10.88, 5.22, 22.41], [-9.43, 2.3, 22.77], [-10.88, 2.4, 23.73], [-10.88, 5.23, 24.15], [-9.43, 6.08, 24.71], [-10.88, 0.88, 24.65], [-10.86, 3.68, 24.81], [-9.39, 0.14, 25.18], [-6.87, 0.69, 48.62], [-4.93, 3.21, 48.84], [-6.86, 4.48, 46.73], [-4.93, 7.01, 46.57], [-6.86, 0.68, 44.18], [-4.93, 3.22, 44.18], [-2.99, 1.95, 41.88], [-4.93, 7.01, 41.88], [-6.86, 0.68, 39.58], [-8.8, 5.75, 39.58], [-6.86, 4.48, 37.29], [-4.93, 7.01, 37.29], [-6.86, 0.68, 34.99], [-4.93, 3.22, 34.99], [-6.86, 4.48, 32.69], [-4.93, 7.01, 32.69], [-6.84, 0.69, 30.63], [-8.76, 5.74, 30.57], [-9.41, 3.73, 26.61], [-4.96, 0.32, 27.29], [-10.74, 3.22, 48.62], [-8.8, 5.74, 48.84], [-10.73, 7.01, 46.73], [-8.8, 1.95, 46.57], [-10.73, 3.22, 44.18], [-8.8, 5.75, 44.18], [-6.86, 4.48, 41.88], [-8.8, 1.95, 41.88], [-10.73, 3.22, 39.58], [-1.06, 0.68, 39.58], [-10.73, 7.01, 37.29], [-8.8, 1.95, 37.29], [-10.73, 3.22, 34.99], [-8.8, 5.75, 34.99], [-10.73, 7.01, 32.69], [-8.8, 1.95, 32.69], [-10.74, 3.43, 30.47], [-1.08, 0.76, 30.46], [-0.57, 7.48, 27.78], [-9.29, 0.56, 27.67], [-3.0, 5.75, 48.62], [-1.06, 0.68, 48.84], [-2.99, 1.95, 46.73], [-1.06, 4.48, 46.57], [-2.99, 5.75, 44.18], [-1.06, 0.68, 44.18], [-10.73, 7.01, 41.88], [-1.06, 4.48, 41.88], [-2.99, 5.75, 39.58], [-4.93, 3.22, 39.58], [-2.99, 1.95, 37.29], [-1.06, 4.48, 37.29], [-2.99, 5.75, 34.99], [-1.06, 0.68, 34.99], [-2.99, 1.95, 32.69], [-1.06, 4.48, 32.69], [-2.94, 5.58, 30.44], [-4.92, 3.22, 30.49], [-3.77, 3.53, 26.59], [-0.91, 4.63, 28.21]], "largest_force_eV_per_A": 0.021}, "notes_on_the_results": {"warnings": ["Alone, the slab of Si₃N₄ has states deep in its gap, as a face that isn't fully reconstructed does. Its bare levels, the dipole and the work may therefore be far from a real surface's, and so may the line-up where the crystals hardly bond.", "Spin–orbit coupling may close or invert PbTe's gap, so its edges may be out by a few tenths of an eV.", "The joined cell has rearranged, moving an atom of Pb in PbTe by 3.0 Å, and another search could end elsewhere.", "The crystals have begun to react or mix, and the values include that. These atoms have lost at least half of their shortest bonds to their own crystal, and are bonded to the other: 1 Pb of PbTe (from Te to N) and 1 Te of PbTe (from Pb to Si).", "The comparison with measurements had no search of the whole zone, and took every spin–orbit shift from r²SCAN, so it doesn't test how the edges of PbTe are found here."]}, "run_times": ["structure search with the learned potential PET-MAD and D3 (228 atoms): 442 s on 16 vCPUs (AMD EPYC).", "r²SCAN+rVV10 potentials and edges of a bulk crystal in our DFT code, 2 runs (2 to 14 atoms): 7 to 8 s each on 16 vCPUs (AMD EPYC, Intel Xeon).", "HSE06 band edges of a bulk crystal in our DFT code, 2 runs (2 to 14 atoms): 7 to 12 s each on 16 vCPUs (AMD EPYC).", "r²SCAN+rVV10 relaxation of a slab in our DFT code, 3 runs (60 to 228 atoms): 37 to 755 s each on 16 vCPUs (Intel Xeon).", "r²SCAN+rVV10 single point of a slab in our DFT code, 3 runs (60 to 228 atoms): 63 to 421 s each on 16 vCPUs (Intel Xeon).", "HSE06 band edges of Si₃N₄, at listed points and over the zone, in our DFT code (14 atoms): 13 s on 16 vCPUs (Intel Xeon).", "HSE06 band edges of PbTe, at listed points and over the zone, in our DFT code (2 atoms): 8 s on 16 vCPUs (AMD EPYC).", "HSE06 band edges of PbTe over the zone, without and with spin–orbit coupling, each started from r²SCAN, in our DFT code (2 atoms): 23 s on 16 vCPUs (Intel Xeon)."]}